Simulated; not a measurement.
{"material": "P-6m2 MoP(10-10) on I4/mmm Ba₂HfS₄(001)", "family": "metals on semiconductors and insulators", "design": {"substrate": "Ba2HfS4", "film": "MoP", "fit": 1}, "method": "One abrupt interface between two stoichiometric slabs in vacuum, at 0 K, with the film strained to the substrate. Indices are on the axes of each space group's standard setting. Each crystal was relaxed beforehand in r²SCAN+rVV10 in VASP. The learned potential PET-MAD ranked its faces and endings, and with D3 chose the arrangement, and but for magnetic metals and some other magnets set the film's thinning and inner displacements and each slab's far face, which DFT holds as they are. r²SCAN+rVV10 in our DFT code (PAW, 480 eV, dipole correction) relaxed up to 6 Å on each side of the interface, and the same atoms of each slab alone, for up to three pairs of endings. The values are those of the pair with the highest work of separation less the cost of its two cuts, which is the potential's less what the bare slabs gain in DFT. Band edges are those of the unstrained bulk crystals in HSE06, plus any spin–orbit shift from r²SCAN in VASP, lined up by the atoms' potentials in each slab's middle, and followed to the interface along any field there.", "check_against_measurements": {"summary": "The barriers were compared with published measurements on 249 pairs, whatever face was measured and with a pair's two barriers related by its measured gap, and were 0.45 eV off for electrons and 0.53 for holes (root mean square), with the largest misses on wide gaps. Their differences between two substrates under one metal beat predicting none, though for electrons only narrowly without the gaps of over 5 eV, but those between two metals on one substrate didn't: they were 0.44 eV off against 0.38, though 70% of those measured at 0.2 eV or more had the right sign. The works were compared with those of 62 pairs, mostly from liquid drops on ceramics or glass and then raised by 28% (the median by which the solid metals' calculated surface energies exceed their liquids' measured surface tensions), and were 0.76 J/m² too high on average, most of all on nitrides, SiC and diamond, and their differences were worse than predicting none (1.04 against 0.54 J/m²). The dipole is unchecked. Where two metals' barriers were calculated to differ by 0.65 eV or more, the measured difference was typically a third of that, so a ranking of metals is the calculation's, and may not hold in real contacts. The 25 electron barriers that were calculated at 0.6 eV or less, with 1.5 eV or more for holes, were 0.5 eV too low on average. About a fifth of the library was added after this comparison: most of its magnets, ordered alloys and semimetals, every crystal of over 24 atoms, and those with Pr, Nd or a noble gas. Eleven electron barriers with those metals, seven of them Cr's, were then 0.77 eV off, or 0.43 without Cr on BN, which was 2.2 eV too low. Three more were stopped unfinished.", "properties": {"electron barrier": {"bar": "missed, with an error in a change of substrate of 0.63 eV, against a bar of 0.40 and 1.31 for predicting no change", "least_change_taken_as_resolved": "0.65 eV"}, "hole barrier": {"bar": "missed, with an error in a change of substrate of 0.80 eV, against a bar of 0.40 and 1.71 for predicting no change", "least_change_taken_as_resolved": "0.8 eV"}}, "failed": {"a barrier's change between two metals on one substrate": "an error of 0.44 eV, against a bar of 0.40 and 0.38 for predicting no change", "work of separation": "an error in a change of 1.04 J/m², against a bar of 0.45 and 0.54 for predicting no change"}}, "known_limit": "Against measurements of liquid metals on crystals with a gap, this method's works of separation did worse than predicting no change. They are those of ideal, clean faces, and can be many times the measured ones, above all on diamond, SiC and nitrides. Our DFT code often warns that a k-mesh, which is shifted off Γ, lacks the crystal's symmetry. For 107 bulk crystals with that warning, the HSE06 gaps were within 0.1 eV of VASP's. Its effect on the slabs is untested.", "warnings": ["Nothing tests how far the two crystals would react in time, or whether this interface could be grown. Other faces, endings or oxygen contents can give very different values."], "caution": "Some of these results are doubtful; see the notes after them.", "substrate": {"formula": "Ba2HfS4", "space_group": "I4/mmm", "lattice_lengths_A": [4.922, 4.922, 15.737], "face": "(001)", "cells_in_the_ending": 1, "outer_planes_before_relaxing": "S, Ba at 0.3 Å, HfS₂ at 2.6 Å", "on_the_relaxed_bare_face": "each element's outermost atom lies at a depth of 0.0 Å for S, 0.4 Å for Ba and 2.5 Å for Hf", "hse06_gap_eV": 1.62, "r2scan_rvv10_gap_without_spin_orbit_coupling_eV": 1.15, "spin_orbit_coupling_included": true, "bare_ionisation_energy_eV": 4.86, "bare_electron_affinity_eV": 3.24}, "film": {"formula": "MoP", "space_group": "P-6m2", "lattice_lengths_A": [3.229, 3.229, 3.18], "face": "(10-10)", "cells_in_the_ending": 1, "outer_planes_before_relaxing": "P, Mo at 0.9 Å, P at 2.8 Å", "on_the_relaxed_bare_face": "each element's outermost atom lies at a depth of 0.0 Å for P and 1.1 Å for Mo", "note": "The lattice lengths are the unstrained crystal's, and the bare levels the strained film's.", "bare_work_function_eV": 5.41}, "fit": "5 cells of MoP(10-10) on 2 of Ba₂HfS₄(001), with [2-423] along [1-10], in 48.5 Å² and 92 atoms; the film is strained by −2.1% and −3.6% in the plane and +1.9% along its normal", "values": {"electron_barrier_eV": -0.32, "hole_barrier_eV": 1.95, "work_of_separation_J_per_m2": 0.79, "shortest_distance_across_A": 2.14, "interface_dipole_eV": 2.49}, "standard_errors": {"electron_barrier_eV": 0.32, "hole_barrier_eV": 0.32, "interface_dipole_eV": 0.32}, "definitions": {"electron_barrier_eV": "The substrate's conduction edge less the Fermi level.", "hole_barrier_eV": "The Fermi level less the substrate's valence edge.", "work_of_separation_J_per_m2": "The energy to part the interface into two relaxed slabs, with the film still strained.", "shortest_distance_across_A": "The shortest distance between an atom of the substrate and one of the film.", "interface_dipole_eV": "How far joining raises the film's levels against the substrate's, from where a common vacuum level puts them.", "standard_errors": "Rough allowances for tied endings, a field in a slab, charge in r²SCAN's bands or a semimetal's gap on the k-mesh. They aren't statistical, and leave out the method's own error."}, "search": ["the learned potential PET-MAD, with D3's dispersion, relaxed 32 placings, and has a work of separation of 1.08 J/m² for this one", "Ba₂HfS₄ ends, before relaxing and in one cell of its face, in S, Ba at 0.3 Å, HfS₂ at 2.6 Å", "MoP ends, before relaxing and in one cell of its face, in P, Mo at 0.9 Å, P at 2.8 Å"], "other_endings": [], "bonding": "shortest distance across 2.14 Å (P–S, the film's atom first); contacts within 1.17 times their covalent radii and 0.7 Å of both atoms' shortest: P–S 2.1 per nm² at 2.14 Å, P–Ba 8.3 per nm² at 3.21 Å", "structure": {"cell_A": [[4.922, 4.922, 0.0], [-4.922, 4.922, 0.0], [0.0, 0.0, 50.4]], "symbols": "S Ba Hf S S Ba S S Ba Hf S S Ba S S Ba Hf S S Ba S S Ba Hf S S Ba S S Ba Hf S S Ba S S Ba Hf S S Ba S Mo P Mo P Mo P Mo P Mo P Mo P Mo P Mo P Mo P Mo P Mo P Mo P Mo P Mo P Mo P Mo P Mo P Mo P Mo P Mo P Mo P Mo P Mo P Mo P Mo P", "substrate_atoms": 42, "positions_from_the_learned_potential_A": [[-0.0, 9.84, 7.3], [-2.46, 7.38, 7.72], [0.0, 9.84, 9.82], [2.46, 4.92, 9.86], [0.0, 7.38, 9.86], [-2.46, 7.38, 12.09], [4.92, 4.92, 12.41], [2.46, 2.46, 15.17], [4.92, 4.92, 15.49], [2.46, 2.46, 17.72], [-0.0, 7.38, 17.72], [2.46, 4.92, 17.72], [0.0, 0.0, 19.96], [2.46, 2.46, 20.28], [4.92, 4.92, 23.04], [2.46, 2.46, 23.36], [4.92, 4.92, 25.67], [-2.42, 4.85, 25.68], [0.08, 2.5, 25.67], [-2.46, 7.38, 27.98], [0.0, 0.0, 28.07], [-0.0, 4.92, 7.3], [-2.46, 2.46, 7.72], [0.0, 4.92, 9.82], [-2.46, 4.92, 9.86], [0.0, 2.46, 9.86], [-2.46, 2.46, 12.09], [-0.0, 4.92, 12.41], [2.46, 7.38, 15.17], [-0.0, 4.92, 15.49], [2.46, 7.38, 17.72], [-0.0, 2.46, 17.72], [-2.46, 4.92, 17.72], [0.0, 4.92, 19.96], [2.46, 7.38, 20.28], [-0.0, 4.92, 23.04], [2.46, 7.38, 23.36], [-0.0, 4.92, 25.41], [2.42, 4.99, 25.67], [-0.06, 7.34, 25.68], [2.46, 7.38, 27.98], [0.0, 4.93, 28.64], [1.97, 5.93, 43.1], [0.99, 7.89, 42.32], [-2.46, 2.48, 40.41], [-3.44, 4.45, 39.44], [1.97, 5.92, 37.57], [0.99, 7.89, 36.6], [-2.46, 2.48, 34.74], [-3.44, 4.44, 33.77], [-1.96, 3.95, 31.95], [0.98, 7.89, 30.84], [0.99, 2.97, 43.1], [0.0, 4.94, 42.32], [1.48, 4.45, 40.41], [0.5, 6.42, 39.44], [0.99, 2.97, 37.57], [0.0, 4.94, 36.6], [1.48, 4.44, 34.73], [0.49, 6.41, 33.75], [1.97, 5.92, 31.95], [0.0, 4.93, 30.77], [0.01, 0.02, 43.1], [-0.98, 1.99, 42.32], [0.5, 1.49, 40.41], [-0.49, 3.46, 39.44], [0.0, 0.02, 37.57], [-0.98, 1.99, 36.6], [0.5, 1.49, 34.74], [-0.49, 3.46, 33.75], [0.99, 2.96, 31.95], [-0.97, 1.97, 30.85], [-0.98, 6.91, 43.1], [2.96, 3.96, 42.32], [-0.49, 8.39, 40.41], [3.45, 5.43, 39.44], [-0.98, 6.91, 37.57], [2.96, 3.96, 36.6], [-0.49, 8.38, 34.74], [3.44, 5.43, 33.77], [0.0, 0.01, 31.98], [2.96, 3.96, 30.84], [-1.96, 3.96, 43.1], [-2.95, 5.92, 42.32], [-1.47, 5.43, 40.41], [2.46, 2.48, 39.44], [-1.96, 3.96, 37.57], [-2.95, 5.92, 36.6], [-1.47, 5.43, 34.73], [2.46, 2.47, 33.76], [-0.98, 6.9, 31.95], [-2.96, 5.91, 30.84]], "relaxed_positions_A": [[-0.0, 9.84, 7.3], [-2.46, 7.38, 7.72], [0.0, 9.84, 9.82], [2.46, 4.92, 9.86], [0.0, 7.38, 9.86], [-2.46, 7.38, 12.09], [4.92, 4.92, 12.41], [2.46, 2.46, 15.17], [4.92, 4.92, 15.49], [2.46, 2.46, 17.72], [0.0, 7.38, 17.72], [2.46, 4.92, 17.72], [0.0, 0.0, 19.96], [2.46, 2.46, 20.28], [4.92, 4.92, 23.04], [2.46, 2.46, 23.36], [4.92, 4.92, 25.71], [-2.42, 4.77, 25.67], [0.15, 2.5, 25.67], [-2.46, 7.39, 28.02], [-0.0, 0.0, 28.09], [-0.0, 4.92, 7.3], [-2.46, 2.46, 7.72], [0.0, 4.92, 9.82], [-2.46, 4.92, 9.86], [0.0, 2.46, 9.86], [-2.46, 2.46, 12.09], [0.0, 4.92, 12.41], [2.46, 7.38, 15.17], [0.0, 4.92, 15.49], [2.46, 7.38, 17.72], [0.0, 2.46, 17.72], [-2.46, 4.92, 17.72], [0.0, 4.92, 19.96], [2.46, 7.38, 20.28], [0.0, 4.92, 23.04], [2.46, 7.38, 23.36], [0.0, 4.92, 25.42], [2.42, 5.07, 25.67], [-0.15, 7.35, 25.67], [2.46, 7.38, 28.03], [0.0, 4.93, 28.66], [1.97, 5.92, 43.13], [0.99, 7.89, 42.35], [-2.46, 2.47, 40.45], [-3.44, 4.44, 39.48], [1.97, 5.92, 37.61], [0.99, 7.89, 36.63], [-2.46, 2.47, 34.76], [-3.44, 4.44, 33.78], [-1.97, 3.95, 31.93], [0.98, 7.88, 30.84], [0.99, 2.96, 43.13], [0.0, 4.93, 42.35], [1.48, 4.44, 40.45], [0.49, 6.41, 39.48], [0.99, 2.96, 37.61], [0.0, 4.93, 36.63], [1.48, 4.44, 34.76], [0.49, 6.41, 33.77], [1.98, 5.92, 31.93], [0.0, 4.93, 30.8], [0.0, 0.01, 43.13], [-0.98, 1.98, 42.35], [0.49, 1.49, 40.45], [-0.49, 3.46, 39.48], [0.0, 0.01, 37.61], [-0.98, 1.98, 36.63], [0.49, 1.48, 34.76], [-0.49, 3.46, 33.77], [0.99, 2.96, 31.94], [-0.98, 1.98, 30.84], [-0.98, 6.9, 43.13], [2.96, 3.95, 42.35], [-0.49, 8.38, 40.45], [3.45, 5.43, 39.48], [-0.98, 6.9, 37.61], [2.96, 3.95, 36.63], [-0.49, 8.38, 34.76], [3.44, 5.42, 33.78], [0.0, 0.01, 31.97], [2.94, 3.95, 30.83], [-1.97, 3.95, 43.13], [-2.95, 5.92, 42.35], [-1.47, 5.43, 40.45], [2.46, 2.47, 39.48], [-1.97, 3.95, 37.61], [-2.95, 5.92, 36.63], [-1.47, 5.43, 34.76], [2.46, 2.47, 33.79], [-0.99, 6.91, 31.94], [-2.94, 5.92, 30.83]], "largest_force_eV_per_A": 0.051}, "notes_on_the_results": {"warnings": ["The Fermi level has reached r²SCAN's own conduction band, whose carriers hold it back, so the barriers are less sure. The edges are read just behind the relaxed atoms.", "A negative barrier's size isn't reliable, since the edges were corrected after the charge had settled, and the k-mesh misses the band's extremum. It means that there is little or no barrier, and that the other is about the gap."]}, "run_times": ["structure search with the learned potential PET-MAD and D3 (92 atoms): 114 s on 16 vCPUs (AMD EPYC).", "r²SCAN+rVV10 potentials and edges of a bulk crystal in our DFT code (7 atoms): 10 s on 16 vCPUs (AMD EPYC).", "HSE06 band edges of a bulk crystal in our DFT code (7 atoms): 9 s on 16 vCPUs (AMD EPYC).", "r²SCAN+rVV10 relaxation of a slab in our DFT code, 3 runs (42 to 92 atoms): 32 to 94 s each on 16 vCPUs (AMD EPYC, Intel Xeon).", "r²SCAN+rVV10 single point of a slab in our DFT code, 3 runs (42 to 92 atoms): 20 to 233 s each on 16 vCPUs (AMD EPYC)."]}